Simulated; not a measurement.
{"property": "segregation of a dopant, solute or vacancy to a planar fault", "host": "ZnTe", "host_structure": "zinc-blende", "fault": "intrinsic stacking fault on (1 1 1)", "guest": "Ag on a site of Zn, at a charge of −1", "series": ["Guests on sites of Zn at the intrinsic stacking fault on (1 1 1) in zinc-blende ZnTe"], "definition": "A segregation energy is that of the cell with the guest at a site, less that with it at the reference, 13.7 Å from the fault's middle. A negative one means that the fault binds the guest. The cell has a uniform background of opposite charge, and no free carriers. The record is for this charge alone, which needn't be the stable one. The fault is polar: in r²SCAN an electron's potential energy steps by −0.018 eV across it, as the height rises towards the cation face. So a negative guest lies 0.018 eV higher anywhere below the fault, until free carriers screen the step. Its energies are shifted to count from the crystal on the other side, with the repeated cell's own field taken out. Every method takes r²SCAN's step, so they agree more than they otherwise would.", "method": "r²SCAN in our DFT code, with plane waves and PAW, in a fixed periodic cell of 192 sites, in which the faults lie 28 Å apart and the guest 15.0 Å from its images. The learned potential PET-MAD, which knows no charge, relaxed 20 starts, with the guest or its neighbours pushed off each site. r²SCAN relaxed every atom, from each ideal site, shaken and without symmetry. The plane waves faded out smoothly about a cutoff of 420 eV, with Gaussian smearing of 0.01 eV, and energies are taken to zero width. The k-mesh was 2×2×1, shifted off Γ. Our DFT code's search for lower electronic states ran on each final structure, and included magnetic ones. HSE06 and PBEsol repeated the main sites as single points on r²SCAN's structures, at 330 and 330 eV. The structures were scaled by 0.992 for PBEsol, which brings the pure host to that functional's own volume. As one of a random few per cent, r²SCAN's single points were repeated in VASP 6.6.1, at 520 eV and from our DFT code's moments. There is no spin–orbit coupling, and no vibration or temperature. Neighbours are listed out to 3.23 Å, or to 1.22 times the nearest one's distance if that is more.", "known_errors": "No segregation energy has been checked against a measurement. Wider or longer cells moved ten guests' energies by 0.003 eV (3%) on average, and at most by 0.019. A search with about three times the starts, and harder shakes, changed one of 32 cases drawn at random by over 0.01 eV: an interstitial H, by 0.08. None of those guests had a lone pair.", "segregation_energy_on_the_site_nearest_the_fault's_middle_eV": {"r2SCAN": 0.0, "HSE06": 0.001, "PBEsol": 0.005, "r2SCAN in VASP": -0.004}, "agreement": "Every method is within 0.01 of zero.", "sites": [{"height_ang": 0.45, "segregation_energy_eV": {"r2SCAN": 0.0, "HSE06": 0.001, "PBEsol": 0.005, "r2SCAN in VASP": -0.004}, "r2SCAN": {"without_the_guest": {"stacking": "hexagonal", "neighbours_ang": "4 Te at 2.652", "bader_charge_e": 0.61}, "neighbours_ang": "1 Te at 2.742, 3 Te at 2.751", "move_off_the_site_ang": 0.02, "bader_charge_e": 0.12, "gap_on_a_mesh_that_misses_the_band_edges_eV": 2.2}}, {"height_ang": -3.1, "segregation_energy_eV": {"r2SCAN": 0.008, "HSE06": 0.008, "PBEsol": 0.012, "r2SCAN in VASP": 0.007}, "r2SCAN": {"without_the_guest": {"stacking": "hexagonal", "neighbours_ang": "3 Te at 2.649, 1 Te at 2.656", "bader_charge_e": 0.61}, "neighbours_ang": "4 Te at 2.744", "move_off_the_site_ang": 0.0, "bader_charge_e": 0.12, "gap_on_a_mesh_that_misses_the_band_edges_eV": 2.21}}, {"height_ang": 3.99, "segregation_energy_eV": {"r2SCAN": 0.004}, "r2SCAN": {"without_the_guest": {"stacking": "cubic", "neighbours_ang": "4 Te at 2.648", "bader_charge_e": 0.61}, "neighbours_ang": "1 Te at 2.736, 3 Te at 2.747", "move_off_the_site_ang": 0.01, "bader_charge_e": 0.12, "gap_on_a_mesh_that_misses_the_band_edges_eV": 2.21}}, {"height_ang": 11.05, "segregation_energy_eV": {"r2SCAN": 0.0}, "r2SCAN": {"without_the_guest": {"stacking": "cubic", "neighbours_ang": "4 Te at 2.648", "bader_charge_e": 0.61}, "neighbours_ang": "4 Te at 2.741", "move_off_the_site_ang": 0.01, "bader_charge_e": 0.12, "gap_on_a_mesh_that_misses_the_band_edges_eV": 2.25}}, {"height_ang": -13.7, "role": "the reference", "stands_at_eV": 0.018, "r2SCAN": {"without_the_guest": {"stacking": "cubic", "neighbours_ang": "4 Te at 2.648", "bader_charge_e": 0.61}, "neighbours_ang": "4 Te at 2.741", "move_off_the_site_ang": 0.01, "bader_charge_e": 0.12, "gap_on_a_mesh_that_misses_the_band_edges_eV": 2.24}}], "clean_fault_r2SCAN": {"energy_mJ_per_m2": 22.3, "expansion_along_the_normal_ang": 0.034, "volume_for_each_site_ang3": 28.61}, "perfect_crystal_r2SCAN": {"space_group": "F-43m (216)", "unstrained_cell_to_which_the_indices_refer": {"a_ang": 6.114, "b_ang": 6.114, "c_ang": 6.114, "alpha": 90.0, "beta": 90.0, "gamma": 90.0}, "bulk_modulus_at_fixed_shape_and_sites_GPa": 50, "unstrained_gap_eV": 1.8}, "structures_r2SCAN": {"about": "The atoms are those nearest the guest, in Å from it, with z along the fault's normal.", "cell_ang": [[12.97, -7.488, 0.0], [0.0, 14.977, 0.0], [0.0, 0.0, 28.275]], "at_a_height_of_0.45_ang": ["Ag 0.000 0.000 0.000", "Te 0.000 0.000 2.742", "Te -2.236 -1.291 -0.949", "Te 0.000 2.582 -0.949", "Te 2.236 -1.291 -0.949", "Zn -2.144 -1.238 3.543", "Zn 0.000 2.477 3.543", "Zn 2.145 -1.238 3.544", "Zn 2.135 3.766 -0.048", "Zn 4.328 -0.034 -0.048", "Zn -2.194 -3.732 -0.048", "Zn 2.193 -3.732 -0.048", "Zn -4.329 -0.034 -0.048", "Zn -2.135 3.765 -0.048", "Zn -2.185 -1.261 -3.556", "Zn 0.000 2.523 -3.556", "Zn 2.185 -1.261 -3.556", "Te 0.000 0.000 -4.427"], "at_the_reference": ["Ag 0.000 0.000 0.000", "Te -2.235 1.290 -0.922", "Te 0.001 0.000 2.741", "Te 2.235 1.290 -0.922", "Te 0.001 -2.581 -0.922", "Zn -2.142 -1.237 3.544", "Zn 2.144 -1.237 3.544", "Zn 0.001 2.474 3.544", "Zn 2.193 3.733 -0.031", "Zn -2.136 -3.765 -0.031", "Zn 2.137 -3.765 -0.031", "Zn -4.329 0.032 -0.031", "Zn -2.192 3.733 -0.031", "Zn 4.330 0.032 -0.031", "Zn -2.191 1.265 -3.522", "Zn 2.192 1.265 -3.522", "Zn 0.001 -2.531 -3.522"]}, "run_times": ["r²SCAN relaxation of the perfect crystal, in our DFT code (2 atoms): 9 s on 8 vCPUs (AMD EPYC).", "r²SCAN relaxation of a fault, with single points of it and of the perfect crystal, in our DFT code, 2 runs (16 to 28 atoms): 59 to 115 s each on 16 vCPUs (AMD EPYC).", "a search of a guest's sites and forms on the learned potential PET-MAD (192 atoms): 86 s on 16 vCPUs (AMD EPYC).", "r²SCAN runs of the wide cell without a guest, in our DFT code, 2 runs (192 atoms): 33 to 347 s each on 16 vCPUs (AMD EPYC, Intel Xeon).", "r²SCAN relaxation and single point of a guest at one site, in our DFT code, 5 runs (192 atoms): 665 to 2,405 s each on 16 vCPUs (AMD EPYC, AMD EPYC 9755, Intel Xeon).", "HSE06 single points on r²SCAN's structures, in our DFT code (192 atoms): 100 s on one H100.", "PBEsol search for the perfect crystal's volume, in our DFT code (2 atoms): 5 s on 8 vCPUs (AMD EPYC).", "PBEsol single points on r²SCAN's structures, in our DFT code, 3 runs (192 atoms): 237 to 351 s each on 16 vCPUs (AMD EPYC 9755, Intel Xeon)."]}